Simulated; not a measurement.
{"material": "P6₃/mmc InGaO₃(0001) on Fm-3m Li₂O(111)", "family": "junctions of semiconductors and insulators", "design": {"substrate": "Li2O", "film": "InGaO3", "fit": 1}, "method": "One abrupt interface between two stoichiometric slabs in vacuum, at 0 K, with the film strained to the substrate. Indices are on the axes of each space group's standard setting. Each crystal was relaxed beforehand in r²SCAN+rVV10 in VASP. The learned potential PET-MAD ranked its faces and endings, and with D3 chose the arrangement, and but for magnetic metals and some other magnets set the film's thinning and inner displacements and each slab's far face, which DFT holds as they are. r²SCAN+rVV10 in our DFT code (PAW, 480 eV, dipole correction) relaxed up to 6 Å on each side of the interface, and the same atoms of each slab alone, for up to three pairs of endings. The values are those of the pair with the highest work of separation less the cost of its two cuts, which is the potential's less what the bare slabs gain in DFT. Band edges are those of the unstrained bulk crystals in HSE06, plus any spin–orbit shift from r²SCAN in VASP, lined up by the atoms' potentials in each slab's middle, and followed to the interface along any field there.", "check_against_measurements": {"summary": "The valence offsets were compared with published measurements on 103 pairs, whatever face was measured, and the conduction offsets on 40, many of them derived from measured gaps. They were 0.91 and 0.93 eV off (root mean square). Half of the valence offsets were within 0.38 eV, but 19 missed by over 1 eV, and the worst by 3.9 eV. Sorted afterwards, those with a face that is said to be made neutral by a partly filled plane, or with a warning of a field, did no better than predicting no change, and those with a gap of over 6 eV were about 1.2 eV off. The work and the dipole are unchecked. About a fifth of the library was added after this comparison: most of its magnets, ordered alloys and semimetals, every crystal of over 24 atoms, and those with Pr, Nd or a noble gas.", "properties": {"valence offset": {"bar": "missed, with a mean error in a change of 0.92 eV, against a bar of 0.35 and 1.76 for predicting no change", "least_change_taken_as_resolved": "0.95 eV"}, "conduction offset": {"bar": "missed, with a mean error in a change of 0.70 eV, against a bar of 0.35 and 1.42 for predicting no change", "least_change_taken_as_resolved": "0.95 eV"}}}, "known_limit": "Our DFT code often warns that a k-mesh, which is shifted off Γ, lacks the crystal's symmetry. For 107 bulk crystals with that warning, the HSE06 gaps were within 0.1 eV of VASP's. Its effect on the slabs is untested.", "warnings": ["Nothing tests how far the two crystals would react in time, or whether this interface could be grown. Other faces, endings or oxygen contents can give very different values."], "caution": "Some of these results are doubtful; see the notes after them.", "substrate": {"formula": "Li2O", "space_group": "Fm-3m", "lattice_lengths_A": [4.565, 4.565, 4.565], "face": "(111)", "cells_in_the_ending": 1, "outer_planes_before_relaxing": "Li, O at 0.7 Å, Li at 1.3 Å, Li at 2.6 Å", "on_the_relaxed_bare_face": "each element's outermost atom lies at a depth of 0.0 Å for Li and 0.6 Å for O", "hse06_gap_eV": 6.67, "r2scan_rvv10_gap_without_spin_orbit_coupling_eV": 5.72, "spin_orbit_coupling_included": false, "bare_ionisation_energy_eV": 4.97, "bare_electron_affinity_eV": -1.69}, "film": {"formula": "InGaO3", "space_group": "P6_3/mmc", "lattice_lengths_A": [3.322, 3.322, 12.027], "face": "(0001)", "cells_in_the_ending": 2, "outer_planes_before_relaxing": "GaO, O₂ at 2.0 Å", "on_the_relaxed_bare_face": "each element's outermost atom lies at a depth of 0.0 Å for O, 0.8 Å for Ga and 3.2 Å for In", "note": "The lattice lengths are the unstrained crystal's, and the bare levels the strained film's.", "hse06_gap_eV": 3.3, "r2scan_rvv10_gap_without_spin_orbit_coupling_eV": 2.19, "spin_orbit_coupling_included": true, "bare_ionisation_energy_eV": 9.96, "bare_electron_affinity_eV": 6.67}, "fit": "2 cells of InGaO₃(0001) on 2 of Li₂O(111), with [2-1-10] along [10-1], in 18.0 Å² and 72 atoms; the film is strained by −2.8% and −2.8% in the plane and +2.6% along its normal", "values": {"valence_offset_eV": -2.98, "conduction_offset_eV": -6.35, "work_of_separation_J_per_m2": 0.57, "shortest_distance_across_A": 1.95, "interface_dipole_eV": 2.01, "alignment": "staggered (type II), with the lower conduction edge in InGaO₃ and the higher valence edge in Li₂O"}, "standard_errors": {"valence_offset_eV": 0.2, "conduction_offset_eV": 0.2, "interface_dipole_eV": 0.2}, "definitions": {"valence_offset_eV": "The film's valence edge less the substrate's.", "conduction_offset_eV": "The film's conduction edge less the substrate's.", "work_of_separation_J_per_m2": "The energy to part the interface into two relaxed slabs, with the film still strained.", "shortest_distance_across_A": "The shortest distance between an atom of the substrate and one of the film.", "interface_dipole_eV": "How far joining raises the film's levels against the substrate's, from where a common vacuum level puts them.", "standard_errors": "Rough allowances for tied endings, a field in a slab, charge in r²SCAN's bands or a semimetal's gap on the k-mesh. They aren't statistical, and leave out the method's own error."}, "search": ["the learned potential PET-MAD, with D3's dispersion, relaxed 32 placings, and has a work of separation of 0.95 J/m² for this one", "Li₂O ends, before relaxing and in one cell of its face, in Li, O at 0.7 Å, Li at 1.3 Å, Li at 2.6 Å", "InGaO₃(0001) is made neutral by a partly filled outer plane, and ends, before relaxing and in 2 cells of its face, in GaO, O₂ at 2.0 Å"], "other_endings": [], "bonding": "shortest distance across 1.95 Å (O–Li, the film's atom first); contacts within 1.17 times their covalent radii and 0.7 Å of both atoms' shortest: O–Li 5.5 per nm² at 1.95 Å", "structure": {"cell_A": [[3.228, 0.0, 0.0], [0.0, 5.591, 0.0], [0.0, 0.0, 51.84]], "symbols": "Li O Li Li O Li Li O Li Li O Li Li O Li Li O Li Li O Li Li O Li Li O Li Li O Li Li O Li Li O Li Li O Li Li O Li Ga O O O In In O O Ga O Ga O O O In In O O Ga O Ga O O O In In O O O Ga", "substrate_atoms": 42, "positions_from_the_learned_potential_A": [[0.0, 1.86, 6.67], [1.62, 2.79, 7.3], [1.62, 0.93, 7.96], [1.61, 2.79, 9.27], [1.62, 0.93, 9.93], [0.0, 1.86, 10.58], [1.61, 0.93, 11.88], [3.23, 1.86, 12.54], [1.61, 2.8, 13.2], [3.23, 1.86, 14.52], [1.61, 2.8, 15.18], [1.61, 0.93, 15.83], [1.61, 2.8, 17.15], [1.61, 0.93, 17.81], [3.23, 1.86, 18.47], [1.61, 0.94, 19.79], [0.0, 1.87, 20.4], [1.61, 2.8, 21.11], [0.0, 1.84, 22.44], [0.0, 5.58, 23.02], [1.62, 0.92, 23.82], [1.62, 4.66, 6.67], [0.0, 5.59, 7.3], [0.0, 3.73, 7.96], [0.0, 5.59, 9.27], [0.0, 3.73, 9.93], [1.61, 4.66, 10.58], [3.23, 3.73, 11.88], [1.61, 4.66, 12.54], [0.0, 5.59, 13.2], [1.61, 4.66, 14.52], [0.0, 5.59, 15.18], [3.23, 3.73, 15.83], [0.0, 5.59, 17.15], [0.0, 3.73, 17.81], [1.61, 4.66, 18.47], [0.0, 3.73, 19.8], [1.61, 4.66, 20.4], [3.23, 0.0, 21.1], [1.61, 4.69, 22.42], [1.62, 2.81, 23.02], [3.23, 3.73, 23.66], [0.95, 3.63, 44.41], [2.57, 3.72, 45.17], [2.57, 0.14, 42.61], [0.96, 3.07, 42.67], [0.96, 1.11, 41.62], [2.57, 3.97, 41.42], [0.96, 4.88, 40.38], [2.57, 2.07, 40.47], [0.96, 4.87, 38.44], [0.96, 1.14, 38.44], [2.57, 2.08, 38.44], [2.57, 3.94, 38.44], [0.96, 4.87, 36.46], [2.57, 2.08, 36.46], [0.96, 1.15, 35.36], [2.57, 3.94, 35.36], [2.57, 0.21, 34.25], [0.96, 3.01, 34.25], [2.57, 0.21, 32.27], [0.96, 1.15, 32.27], [0.96, 3.01, 32.27], [2.57, 3.94, 32.27], [2.57, 0.14, 30.31], [0.96, 3.08, 30.21], [1.0, 1.14, 29.38], [2.51, 3.92, 29.02], [0.73, 5.02, 27.97], [2.71, 1.95, 28.08], [1.62, 0.79, 25.77], [0.0, 0.73, 26.61]], "relaxed_positions_A": [[0.0, 1.86, 6.67], [1.62, 2.79, 7.3], [1.62, 0.93, 7.96], [1.61, 2.79, 9.27], [1.62, 0.93, 9.93], [0.0, 1.86, 10.58], [1.61, 0.93, 11.88], [3.23, 1.86, 12.54], [1.61, 2.8, 13.2], [3.23, 1.86, 14.52], [1.61, 2.8, 15.18], [1.61, 0.93, 15.83], [1.61, 2.8, 17.15], [1.61, 0.93, 17.81], [3.23, 1.86, 18.47], [1.61, 0.94, 19.79], [0.0, 1.86, 20.44], [1.61, 2.8, 21.12], [0.0, 1.85, 22.44], [0.0, 5.59, 23.06], [1.62, 0.92, 23.84], [1.62, 4.66, 6.67], [0.0, 5.59, 7.3], [0.0, 3.73, 7.96], [0.0, 5.59, 9.27], [0.0, 3.73, 9.93], [1.61, 4.66, 10.58], [3.23, 3.73, 11.88], [1.61, 4.66, 12.54], [0.0, 5.59, 13.2], [1.61, 4.66, 14.52], [0.0, 5.59, 15.18], [3.23, 3.73, 15.83], [0.0, 5.59, 17.15], [0.0, 3.73, 17.81], [1.61, 4.66, 18.47], [0.0, 3.73, 19.79], [1.61, 4.66, 20.43], [3.23, 0.0, 21.1], [1.61, 4.69, 22.43], [1.61, 2.81, 23.07], [3.23, 3.73, 23.71], [0.95, 3.62, 44.42], [2.56, 3.7, 45.18], [2.57, 0.13, 42.62], [0.95, 3.06, 42.68], [0.96, 1.09, 41.64], [2.57, 3.96, 41.44], [0.95, 4.87, 40.39], [2.57, 2.06, 40.48], [0.95, 4.86, 38.45], [0.96, 1.13, 38.45], [2.57, 2.06, 38.45], [2.57, 3.93, 38.45], [0.96, 4.86, 36.47], [2.57, 2.06, 36.47], [0.96, 1.13, 35.37], [2.57, 3.93, 35.37], [2.57, 0.2, 34.26], [0.95, 3.0, 34.26], [2.57, 0.2, 32.28], [0.95, 1.13, 32.28], [0.95, 3.0, 32.28], [2.57, 3.93, 32.28], [2.57, 0.13, 30.33], [0.95, 3.07, 30.24], [1.0, 1.13, 29.38], [2.5, 3.91, 29.02], [0.73, 5.01, 27.98], [2.7, 1.94, 28.09], [1.62, 0.78, 25.78], [0.01, 0.73, 26.6]], "largest_force_eV_per_A": 0.015}, "notes_on_the_results": {"warnings": ["The slab of InGaO₃ carries a field, by which its levels are put 0.30 eV lower at the interface than in its middle. The values are less sure for that.", "In the slab of InGaO₃, the elements' potentials have shifted from the bulk's by amounts that differ by 0.29 eV, and their mean places its edges.", "InGaO₃'s bare levels, and so the dipole, are those of its partly filled plane, and may be far from a real surface's. So may the line-up, where the crystals hardly bond.", "In r²SCAN's narrower gaps the two crystals' bands overlap, so charge that passes between them may make the offsets too small.", "The joined cell has rearranged, moving an atom of Ga in InGaO₃ by 1.6 Å, and another search could end elsewhere.", "Alone, the slab of InGaO₃ has rearranged, moving an atom of Ga by 1.5 Å, much as in the joined cell. Its bare levels are that slab's, and the work is measured against it."]}, "run_times": ["structure search with the learned potential PET-MAD and D3 (72 atoms): 118 s on 16 vCPUs (Intel Xeon).", "r²SCAN+rVV10 potentials and edges of a bulk crystal in our DFT code, 2 runs (3 to 10 atoms): 4 to 6 s each on 16 vCPUs (AMD EPYC).", "HSE06 band edges of a bulk crystal in our DFT code, 2 runs (3 to 10 atoms): 4 to 8 s each on 16 vCPUs (AMD EPYC).", "r²SCAN+rVV10 relaxation of a slab in our DFT code, 3 runs (30 to 72 atoms): 36 to 324 s each on 16 vCPUs (AMD EPYC, Intel Xeon).", "r²SCAN+rVV10 single point of a slab in our DFT code, 3 runs (30 to 72 atoms): 19 to 132 s each on 16 vCPUs (Intel Xeon)."]}